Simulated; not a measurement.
{"property": "nucleation of a metal on a surface: a small cluster, flat against heaped", "metal": "Ni", "atoms": 5, "substrate": "bare β-Si₃N₄(0001)", "series": ["Ni clusters on bare β-Si₃N₄(0001), by the number of atoms", "Clusters of 5 atoms on bare β-Si₃N₄(0001), by the metal", "Clusters of 5 Ni atoms, by the substrate"], "slab": "The slab was cut from the bulk crystal, with five atomic planes. Its lowest layers are held at the bulk's places, and their cut bonds are capped with H. Its top was annealed with the learned potential PET-MAD-S 1.6, and r²SCAN+rVV10 then chose among several forms. Its cell has 123 atoms. This is the cleaved face, whose threefold Si and twofold N atoms have states in the gap. The crystal's own narrow channels run straight through the slab, to its held back. So a structure in which the slab's atoms have moved far can count some of that gain as binding.", "method": "Plane-wave PAW DFT, with a dipole correction, a 2×2 k-mesh and 0.03 eV of Gaussian smearing, from which the energies are extrapolated to none. r²SCAN+rVV10 (cutoff 510 eV) chose the structures. PBEsol (510 eV) and rev-vdW-DF2 (510 eV) relaxed those again wherever they give a value, with no wider search. All are on r²SCAN+rVV10's lattice. In the DFT code each final energy had a search for lower electronic states with collinear spins, which doesn't try every magnetic order. There is no spin–orbit, zero-point or thermal term, and no vibrations were calculated. The free atom is in each method's lowest state, which needn't be the real atom's.", "search": "The learned potentials PET-MAD-S v1.6.0 and PET-OMat-S v1.0.0 (with D3) and a third one relaxed 510 random, grown and altered starts, and any that split or came within 4.3 Å of its periodic image was dropped. r²SCAN+rVV10 at 450 eV on a 1×1 k-mesh shifted off Γ began to relax 23 of their low structures, and went on with 8, of which 4 had the full settings. A potential also chose some of the relaxations' steps, but every structure here ends on DFT's own forces (at most 0.06 eV/Å, or 0.08 in the other relaxed methods).", "definitions": "A cluster is heaped if an atom sits on top of others, or stands over 1.2 Å above one and clearly further from the slab, so an upright one counts. Any other is called flat, and can be tilted, puckered or even three-dimensional. Either may be a saddle. One under which a bond of the slab has parted counts apart, as reacted. Reactions, alloying and defects weren't searched for. But for their difference, the energies are of the lower of flat and heaped, and a positive binding is a gain.", "known_errors": "This method missed our own marks against measurements. In r²SCAN+rVV10, dimers' binding on metals had a median error of 47% (0.09 eV; always guessing the measured median gives 34%), too strong in 6 of 14, with the right sign in 10 of 11 changes over 0.1 eV. Lone atoms' binding, nearly all on metals, had a median error of 26% (0.53 eV; always guessing the measured median gives 15%), too strong in 21 of 26, with the right sign in 48 of 62 changes over 0.1 eV. Whether the flat cluster of six is the lower gave the observed wetting in 50 of 59 pairs, and wrongly said 'wets' in 9 and 'does not wet' in 0, while guessing that metals alone are wetted gets 50. No nitride, silica or passivated face was among these. A search of twice the effort from another seed, on 25 random pairs of this sort, ended over 0.1 eV lower for 8 of 129 structures and as much higher for 1 (by at most 1.2 eV, or 11% of that one's binding against free atoms). It found 6 forms that the first hadn't, and missed 3. With a denser mesh (and a metal one layer thicker) or a wider sheet, the binding per atom of 12 clusters of four against free atoms moved by at most 0.09 eV (2%). Heaped less flat moved by at most 0.11 eV (10% of its mean size), but for one case whose new search missed the lowest heap, by 2.0 eV.", "doubts": ["Some of these results are doubtful; see the notes after them."], "energies_eV": {"heaped less flat, for the whole cluster (positive if flat is lower)": {"r²SCAN+rVV10": 0.7, "rev-vdW-DF2": 0.6}, "binding per atom, against lone adatoms": {"r²SCAN+rVV10": 0.04, "rev-vdW-DF2": 0.02}, "binding of the last atom, against a lone adatom": {"r²SCAN+rVV10": -0.45, "rev-vdW-DF2": -0.13}, "energy per atom over the bulk metal": {"r²SCAN+rVV10": 0.35, "rev-vdW-DF2": 0.33}, "binding per atom, against free atoms": {"r²SCAN+rVV10": 4.5, "rev-vdW-DF2": 4.55}, "binding against two clusters, of 3 and 2 atoms": {"r²SCAN+rVV10": -0.24, "rev-vdW-DF2": -0.16}}, "agreement_on_the_sign": {"heaped less flat, for the whole cluster (positive if flat is lower)": "all 2 methods agree", "binding per atom, against lone adatoms": "too close to tell, as a value is within 0.04 eV of zero"}, "changes_of_form": ["In PBEsol the flat cluster fell apart."], "structures_in_r²SCAN+rVV10": {"surface_cell_ang": [[13.16, 0.0], [-6.58, 11.4]], "flat": {"shape": "planar", "raised_atoms": 0, "distances_between_neighbours_ang": [2.38, 2.39, 2.43, 2.44, 3.25], "each_atom's_nearest_in_the_slab_ang": ["N 1.99, N 2.06, N 2.16", "N 1.89", "N 1.93", "N 1.97, N 2.03", "N 1.90"], "heights_over_the_clean_slab's_highest_atom_but_H_ang": [0.28, 1.02, 1.02, 0.42, 1.04], "largest_move_of_a_slab_atom_but_H_ang": 0.46, "bader_charge_e": 1.51, "atoms'_Hirshfeld_moments_muB": [-0.5, 1.4, 1.1, 0.3, 1.1], "moment_of_the_cell_muB": 4.0, "highest_filled_and_lowest_empty_level_on_the_mesh_from_the_vacuum_eV": [-4.84, -4.34], "binding_within_the_cluster_lifted_off_and_frozen_eV": 6.9, "binding_of_that_frozen_cluster_to_the_slab_eV": 15.58, "distance_to_its_periodic_image_ang": 7.3, "atoms_from_its_middle_ang": ["Ni 3.54 1.14 -0.47", "Ni -0.82 1.63 0.27", "Ni -0.68 -0.79 0.26", "Ni -3.35 -2.54 -0.34", "Ni 1.30 0.56 0.28"], "nearest_slab_atoms_ang": ["N -0.18 2.88 -0.99", "N 2.31 -0.43 -0.99", "N -2.12 -1.13 -0.97", "N 4.57 2.77 -0.94", "N -4.32 -4.21 -0.95", "N 4.45 0.49 -2.32", "Si -5.02 -1.15 -1.02", "Si -2.52 0.60 -0.91", "Si 1.12 -1.71 -0.87", "Si 1.48 2.55 -0.93", "Si 2.70 0.31 -2.50", "Si -3.89 -3.48 -2.48", "N -2.15 -3.38 -2.47", "N -4.55 -1.90 -2.56", "N 1.99 1.89 -2.51", "Si 5.17 2.07 -2.41", "Si -1.48 -1.79 -2.45", "Si -1.15 2.90 -2.40", "N -2.13 1.44 -2.42", "N 0.26 -1.85 -2.42", "N -4.29 0.47 -0.76", "Si 3.85 4.22 -1.18"]}, "heaped": {"shape": "three-dimensional", "raised_atoms": 1, "distances_between_neighbours_ang": [2.29, 2.29, 2.32, 2.42, 2.42, 2.43, 2.46], "each_atom's_nearest_in_the_slab_ang": ["Si 3.87", "N 1.87", "N 1.89", "N 2.00, N 2.16, N 2.26", "N 1.89"], "heights_over_the_clean_slab's_highest_atom_but_H_ang": [2.83, 1.02, 0.99, 0.39, 1.02], "largest_move_of_a_slab_atom_but_H_ang": 0.44, "bader_charge_e": 1.21, "atoms'_Hirshfeld_moments_muB": [1.2, 1.0, 0.7, 1.4, 1.0], "moment_of_the_cell_muB": 6.0, "highest_filled_and_lowest_empty_level_on_the_mesh_from_the_vacuum_eV": [-4.84, -4.3], "binding_within_the_cluster_lifted_off_and_frozen_eV": 9.28, "binding_of_that_frozen_cluster_to_the_slab_eV": 12.5, "distance_to_its_periodic_image_ang": 8.7, "atoms_from_its_middle_ang": ["Ni 0.44 -0.55 1.58", "Ni 1.89 -0.50 -0.23", "Ni -0.32 0.57 -0.26", "Ni -1.89 2.32 -0.86", "Ni -0.12 -1.85 -0.23"], "nearest_slab_atoms_ang": ["N 2.70 -1.58 -1.52", "N -1.48 -2.03 -1.53", "N 0.22 1.87 -1.53", "N -3.80 2.22 -1.45", "N -1.73 3.18 -2.83", "Si -1.98 -0.42 -1.44", "Si 1.90 1.45 -1.40", "Si 1.56 -2.84 -1.42", "Si -0.66 1.78 -3.00", "Si -3.47 3.05 -2.93", "N -1.69 0.39 -3.00", "Si 3.20 -0.78 -2.93", "Si -1.02 -2.87 -2.93", "N 2.46 0.80 -2.95", "N 0.72 -3.04 -2.96", "Si -4.64 0.82 -1.69", "Si -1.00 4.81 -2.87", "N -1.52 5.59 -1.48"]}}, "lone_adatom": {"binding_against_the_free_atom_eV": {"r²SCAN+rVV10": 4.46, "PBEsol": 5.12, "rev-vdW-DF2": 4.53}, "in_r²SCAN+rVV10": {"each_atom's_nearest_in_the_slab_ang": ["N 1.93, N 1.94"], "heights_over_the_clean_slab's_highest_atom_but_H_ang": [0.25], "largest_move_of_a_slab_atom_but_H_ang": 0.36, "bader_charge_e": 0.6, "atoms'_Hirshfeld_moments_muB": [0.9], "moment_of_the_cell_muB": 0.0, "highest_filled_and_lowest_empty_level_on_the_mesh_from_the_vacuum_eV": [-5.32, -4.25]}}, "free_atom's_unpaired_electrons": {"r²SCAN+rVV10": 2.0, "PBEsol": 2.0, "rev-vdW-DF2": 2.0, "HSE06+D3(BJ)": 2.0}, "bulk_metal_cohesive_energy_eV": {"r²SCAN+rVV10": 4.85, "PBEsol": 5.46, "rev-vdW-DF2": 4.88}, "clean_slab_in_r²SCAN+rVV10": {"band_edges_from_the_vacuum_on_a_3x3_mesh_through_Gamma_eV": [-6.19, -3.34]}, "other_runs": "Those of the lone adatom, the clean slab and the other references are in this pair's record of two atoms, and each smaller cluster's in its own.", "notes_on_the_results": {"doubts": ["An atom of the heaped cluster of 4 lies 0.8 Å below the slab's highest atom but H, and so in the surface or a hollow of it.", "The program questioned the state or energy of the flat cluster of 4 in HSE06+D3(BJ) (dispersion_reference_change), the heaped cluster of 4 in HSE06+D3(BJ) (dispersion_reference_change) and the free atom in rev-vdW-DF2 (unconfirmed_state)."]}, "run_times": ["relaxations with a learned potential, and not DFT, 5 runs (128 atoms): 1 to 30 s each on one shared H100.", "search for a cluster's structures on the learned potential PET-MAD-S v1.6.0 (128 atoms): 716 s on 8 vCPUs (AMD EPYC).", "search for a cluster's structures on the learned potential PET-OMat-S v1.0.0 (128 atoms): 834 s on 8 vCPUs (AMD EPYC).", "r²SCAN+rVV10 points of a first look at a cluster, in the DFT code, 12 runs (128 atoms): 114 to 839 s each on 8 vCPUs (AMD EPYC, Intel Xeon).", "r²SCAN+rVV10 points of a first look at a cluster (first steps chosen on PET-MAD-S v1.6.0, corrected to them), in the DFT code, 6 runs (128 atoms): 187 to 404 s each on 8 vCPUs (AMD EPYC, AMD EPYC 9755, Intel Xeon).", "r²SCAN+rVV10 points of a first look at a cluster (first steps chosen on PET-OMat-S v1.0.0, corrected to them), in the DFT code, 5 runs (128 atoms): 133 to 282 s each on 8 vCPUs (AMD EPYC, Intel Xeon).", "r²SCAN+rVV10 points that relax a cluster, in the DFT code, 3 runs (128 atoms): 228 to 580 s each on 8 vCPUs (AMD EPYC, AMD EPYC 9755, Intel Xeon).", "r²SCAN+rVV10 points that relax a cluster (first steps chosen on PET-MAD-S v1.6.0, corrected to them), in the DFT code, 3 runs (128 atoms): 110 to 599 s each on 8 vCPUs (AMD EPYC, Intel Xeon).", "r²SCAN+rVV10 points that relax a cluster (first steps chosen on PET-OMat-S v1.0.0, corrected to them), in the DFT code, 2 runs (128 atoms): 278 to 536 s each on 8 vCPUs (AMD EPYC 9755, Intel Xeon).", "r²SCAN+rVV10 points that relax a cluster, with the search for lower states, in the DFT code (128 atoms): 882 s on 16 vCPUs (Intel Xeon).", "r²SCAN+rVV10 points that relax a cluster, with the search for lower states (first steps chosen on PET-MAD-S v1.6.0, corrected to them), in the DFT code, 2 runs (128 atoms): 1,273 to 1,711 s each on 16 vCPUs (Intel Xeon).", "r²SCAN+rVV10 points that relax a cluster, with the search for lower states (first steps chosen on PET-OMat-S v1.0.0, corrected to them), in the DFT code (128 atoms): 3,272 s on 16 vCPUs (AMD EPYC).", "PBEsol points that relax a cluster, with the search for lower states, in the DFT code (128 atoms): 2,520 s on 16 vCPUs (Intel Xeon).", "rev-vdW-DF2 points that relax a cluster, with the search for lower states, in the DFT code (128 atoms): 1,436 s on 16 vCPUs (Intel Xeon 6975P-C).", "r²SCAN+rVV10 single points of a cluster lifted off its slab, with the search for lower states, in the DFT code, 2 runs (5 atoms): 1,865 to 2,600 s each on 8 vCPUs (AMD EPYC 9755).", "PBEsol points that relax a cluster, with the search for lower states (first steps chosen on PET-OMat-S v1.0.0, corrected to them), in the DFT code (128 atoms): 598 s on 16 vCPUs (Intel Xeon 6975P-C).", "rev-vdW-DF2 points that relax a cluster, with the search for lower states (first steps chosen on PET-OMat-S v1.0.0, corrected to them), in the DFT code (128 atoms): 705 s on 16 vCPUs (Intel Xeon)."]}